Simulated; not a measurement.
{"formula": "Mn2Ga2Si", "space_group": "P-3m1", "property": "magnetocrystalline anisotropy and orbital moments", "method": {"name": "r²SCAN with spin–orbit coupling, in the projected form, by second variation, summed by tetrahedra", "program": "dft", "known_error": "On 20 ferromagnetic metals in our tests, given their measured structures and orders, it had the measured easy direction for 16 and the anisotropy constant within a factor of two for 10, but another order can reverse its sign. r²SCAN has no unique form for spins that can tilt. On 60 random magnets with small cells, in the DFT code but with smearing, older PAW data and coarser k-meshes, the spin–orbit part in its multicollinear form, which we trust less, differed from the projected form's by a median of 21%, and had the other sign for 6. In the projected form, second variation came within 10% of self-consistent runs for 56 of the 58 of those that had both."}, "notes": ["The anisotropy field is 2K/M, the magnetic hardness is √(K/μ₀M²), and the bound on the energy product is for a coercivity as large as that field.", "The anisotropy is for 0 K, and includes the dipolar energy. We haven't tested the orbital moments against measurements.", "The remaining notes are on the crystal's structure and ground state.", "r²SCAN can give a metal moments that are too large, or that the real one lacks, and can choose the wrong order."], "caution": "The crystal's structure or ground state is in some doubt; see the notes after the results.", "values": {"anisotropy_constant_MJ_per_m3": 1.11, "anisotropy_energy_meV_per_magnetic_atom": 0.25, "easy_axis": "c", "direction_is_clear_of_the_k_point_error": true, "anisotropy_field_T": 3.7, "magnetic_hardness_parameter": 1.55, "bound_on_the_energy_product_kJ_per_m3": 116, "spin_magnetisation_T": 0.76, "orbital_moments_μB": {"spins along c": {"Mn": 0.026, "Ga": -0.001, "Si": -0.003}, "spins along a": {"Mn": 0.018, "Ga": -0.003, "Si": 0.0}}}, "structure": {"cell": {"a": 4.054, "c": 5.07}, "sites": [["Mn", "2d", "1/3", "2/3", 0.1148], ["Ga", "2d", "1/3", "2/3", 0.6197], ["Si", "1a", 0, 0, 0]], "relaxed_in": "r²SCAN", "starting_structure": "a guess, made by putting other elements into a known structure and scaling its cell"}, "ground_state": {"method": "r²SCAN", "program": "dft", "energy_above_hull_meV_per_atom": 112, "magnetic_order": "ferromagnetic", "kind_of_order_is_decided_in_this_method": false}, "notes_on_the_results": {"notes": ["Spin–orbit coupling is added to the collinear state by second variation. In r²SCAN the spin moments within atomic spheres are Mn 2.45, Ga −0.08, Si −0.09 μB.", "The easy axis is c. Spins at right angles to it, along a, cost 0.249 meV per magnetic atom more, so K = 1.11 MJ/m³, to within about 0.01 from the k-points and how they are summed.", "In meV per magnetic atom, the energy along a less that along c is made of +0.276 from spin–orbit coupling in second variation with smearing, −0.001 from removing the smearing and −0.026 from the dipolar fields between the atoms (without a sample's shape). Half the change in each element's spin–orbit energy is Mn +0.216, Ga +0.054, Si +0.001. That splits what two elements cause together equally between them, and would add up to the first part if second order were exact.", "Orbital moments are means over a site's atoms, projected on orthogonalised (Löwdin) atomic orbitals, in second variation, and positive where parallel to the atom's spin.", "The dipolar part is summed over the spin density of the run without spin–orbit coupling. It leaves out each atom's field on itself, taking an atom to be all the points that lie nearest to it. With touching spheres as the atoms, it would be −0.025 meV per magnetic atom, in place of −0.026.", "In its projected form, r²SCAN sees the spin density only along the direction that is being tested, so a tilt of the spins away from that direction has no exchange field.", "The finest k-mesh has 3,888 points. The directions' energies are summed on it by tetrahedra, which have no smearing but converge more slowly with the k-mesh. The density, the spin and orbital moments and the elements' shares have a Gaussian smearing of 0.1 eV. The PAW data and the cutoff, of 528 eV, are the defaults of the DFT code.", "The remaining notes are on the crystal's structure and ground state.", "The magnetic order is undecided, since the lowest states are too close to rank with confidence."]}, "run_times": {"this_property": ["r²SCAN single point (5 atoms, 486 k-points, spin-polarised): 14 s on 4 vCPUs (Intel Xeon).", "NumPy and SciPy, dipolar sum over the spin density: 3 s on 4 vCPUs (Intel Xeon).", "r²SCAN single point with force-theorem magnetic anisotropy, continued from the converged state (5 atoms, 486 k-points, 3,888-point k-mesh for the non-self-consistent bands, spin-polarised): 1.7 min on 4 vCPUs (Intel Xeon).", "Together these used 7.9 vCPU-minutes."]}}